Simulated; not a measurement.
{"material": "Cmcm BaPdS₂(010) on Ia-3 Lu₂O₃(110)", "family": "junctions of semiconductors and insulators", "design": {"substrate": "Lu2O3", "film": "BaPdS2", "fit": 1}, "method": "One abrupt interface between two stoichiometric slabs in vacuum, at 0 K, with the film strained to the substrate. Indices are on the axes of each space group's standard setting. Each crystal was relaxed beforehand in r²SCAN+rVV10 in VASP. The learned potential PET-MAD ranked its faces and endings, and with D3 chose the arrangement, and but for magnetic metals and some other magnets set the film's thinning and inner displacements and each slab's far face, which DFT holds as they are. r²SCAN+rVV10 in our DFT code (PAW, 480 eV, dipole correction) relaxed up to 6 Å on each side of the interface, and the same atoms of each slab alone, for up to three pairs of endings. The values are those of the pair with the highest work of separation less the cost of its two cuts, which is the potential's less what the bare slabs gain in DFT. Band edges are those of the unstrained bulk crystals in HSE06, plus any spin–orbit shift from r²SCAN in VASP, lined up by the atoms' potentials in each slab's middle, and followed to the interface along any field there.", "check_against_measurements": {"summary": "The valence offsets were compared with published measurements on 103 pairs, whatever face was measured, and the conduction offsets on 40, many of them derived from measured gaps. They were 0.91 and 0.93 eV off (root mean square). Half of the valence offsets were within 0.38 eV, but 19 missed by over 1 eV, and the worst by 3.9 eV. Sorted afterwards, those with a face that is said to be made neutral by a partly filled plane, or with a warning of a field, did no better than predicting no change, and those with a gap of over 6 eV were about 1.2 eV off. The work and the dipole are unchecked. About a fifth of the library was added after this comparison: most of its magnets, ordered alloys and semimetals, every crystal of over 24 atoms, and those with Pr, Nd or a noble gas.", "properties": {"valence offset": {"bar": "missed, with a mean error in a change of 0.92 eV, against a bar of 0.35 and 1.76 for predicting no change", "least_change_taken_as_resolved": "0.95 eV"}, "conduction offset": {"bar": "missed, with a mean error in a change of 0.70 eV, against a bar of 0.35 and 1.42 for predicting no change", "least_change_taken_as_resolved": "0.95 eV"}}}, "warnings": ["The 4f electrons of Lu are held in the core, as for a trivalent atom, by pslibrary's PAW files with an added f projector that was set by agreement with VASP.", "Only those faces of Lu₂O₃ that have small cells were tried, so it may have one of lower energy.", "Nothing tests how far the two crystals would react in time, or whether this interface could be grown. Other faces, endings or oxygen contents can give very different values."], "caution": "Some of these results are doubtful; see the notes after them.", "substrate": {"formula": "Lu2O3", "space_group": "Ia-3", "face": "(110)", "cells_in_the_ending": 1, "outer_planes_before_relaxing": "LuO₃, Lu₃O₂ at 0.4 Å, O at 0.6 Å, Lu₃O₃ at 2.0 Å", "on_the_relaxed_bare_face": "each element's outermost atom lies at a depth of 0.0 Å for O and 0.2 Å for Lu", "hse06_gap_eV": 5.72, "r2scan_rvv10_gap_without_spin_orbit_coupling_eV": 4.64, "spin_orbit_coupling_included": true, "bare_ionisation_energy_eV": 6.21, "bare_electron_affinity_eV": 0.5}, "film": {"formula": "BaPdS2", "space_group": "Cmcm", "face": "(010)", "cells_in_the_ending": 1, "outer_planes_before_relaxing": "Ba, S₂ at 0.6 Å, Pd₂ at 1.6 Å, S₂ at 2.6 Å", "on_the_relaxed_bare_face": "each element's outermost atom lies at a depth of 0.0 Å for Ba, 0.4 Å for S and 1.4 Å for Pd", "note": "The lattice lengths are the unstrained crystal's, and the bare levels the strained film's.", "hse06_gap_eV": 1.2, "r2scan_rvv10_gap_without_spin_orbit_coupling_eV": 0.33, "spin_orbit_coupling_included": true, "bare_ionisation_energy_eV": 4.11, "bare_electron_affinity_eV": 2.9}, "fit": "4 cells of BaPdS₂(010) on 2 of Lu₂O₃(110), with [10-1] along [1-1-1], in 148.3 Å² and 360 atoms; the film is strained by +1.1% and −3.5% in the plane and +1.0% along its normal", "values": {"valence_offset_eV": 1.83, "conduction_offset_eV": -2.68, "work_of_separation_J_per_m2": 0.84, "shortest_distance_across_A": 2.46, "interface_dipole_eV": -0.28, "alignment": "straddling (type I), with the lower conduction edge in BaPdS₂ and the higher valence edge in BaPdS₂"}, "standard_errors": {}, "definitions": {"valence_offset_eV": "The film's valence edge less the substrate's.", "conduction_offset_eV": "The film's conduction edge less the substrate's.", "work_of_separation_J_per_m2": "The energy to part the interface into two relaxed slabs, with the film still strained.", "shortest_distance_across_A": "The shortest distance between an atom of the substrate and one of the film.", "interface_dipole_eV": "How far joining raises the film's levels against the substrate's, from where a common vacuum level puts them."}, "search": ["the learned potential PET-MAD, with D3's dispersion, relaxed 32 placings of 2 pairs of endings, and has a work of separation of 0.92 J/m² for this one", "Lu₂O₃ ends, before relaxing and in one cell of its face, in LuO₃, Lu₃O₂ at 0.4 Å, O at 0.6 Å, Lu₃O₃ at 2.0 Å", "BaPdS₂ ends, before relaxing and in one cell of its face, in Ba, S₂ at 0.6 Å, Pd₂ at 1.6 Å, S₂ at 2.6 Å"], "other_endings": ["in the same DFT with Lu₂O₃ ending in Lu₃O₃, LuO₃ at 0.4 Å, LuO₃ at 1.8 Å, Lu₃O₂ at 2.2 Å, which ranks 0.04 J/m² behind: valence offset +1.62 eV, conduction offset −2.89 eV, dipole −0.27 eV and work of separation 0.80 J/m², with a bare ionisation energy of 6.00 eV for Lu₂O₃ and Ba–O nearest across (its joined cell's furthest atom, of S, moved 0.54 Å)"], "bonding": "shortest distance across 2.46 Å (Ba–O, the film's atom first); contacts within 1.17 times their covalent radii and 0.7 Å of both atoms' shortest: Ba–O 5.4 per nm² at 2.46–3.04 Å, S–Lu 4.7 per nm² at 2.78–3.30 Å, Pd–Lu 0.7 per nm² at 3.42 Å", "structure": {"cell_A": [[8.868, 0.0, 0.0], [2.956, 16.721, 0.0], [0.0, 0.0, 57.6]], "symbols": "Lu O O O Lu Lu O O O Lu O Lu O O Lu Lu O O Lu O Lu O O O Lu Lu O O O Lu O Lu O O Lu Lu O O Lu O Lu O O O Lu Lu O O O Lu O Lu O O Lu Lu O O Lu O Lu O O O Lu Lu O O O Lu O Lu O O Lu Lu O O Lu O Lu O O O Lu Lu O O O Lu O Lu O O Lu Lu O O Lu O Lu O O O Lu Lu O O O Lu O Lu O O Lu Lu O O Lu O Lu O O O Lu Lu O O O Lu O Lu O O Lu Lu O O Lu O Lu O O O Lu Lu O O O Lu O Lu O O Lu Lu O O Lu O Lu O O O Lu Lu O O O Lu O Lu O O Lu Lu O O Lu O Lu O O O Lu Lu O O O Lu O Lu O O Lu Lu O O Lu O Ba S S Pd Pd S S Ba Ba S S Pd Pd S S Ba Ba S S Pd Pd S S Ba Ba S S Pd Pd S S Ba Ba S S Pd Pd S S Ba Ba S S Pd Pd S S Ba Ba S S Pd Pd S S Ba Ba S S Pd Pd S S Ba Ba S S Pd Pd S S Ba Ba S S Pd Pd S S Ba Ba S S Pd Pd S S Ba Ba S S Pd Pd S S Ba Ba S S Pd Pd S S Ba Ba S S Pd Pd S S Ba Ba S S Pd Pd S S Ba Ba S S Pd Pd S S Ba Ba S S Pd Pd S S Ba Ba S S Pd Pd S S Ba Ba S S Pd Pd S S Ba Ba S S Pd Pd S S Ba", "substrate_atoms": 200, "positions_from_the_learned_potential_A": [[1.67, 4.94, 7.18], [5.23, 7.74, 7.11], [4.97, 0.75, 7.11], [3.8, 4.96, 7.19], [4.21, 2.81, 7.38], [7.16, 7.02, 7.4], [6.28, 3.16, 7.5], [1.95, 2.93, 7.45], [8.43, 5.33, 7.28], [7.05, 1.13, 7.56], [8.13, 8.27, 8.72], [4.24, 6.38, 8.69], [1.95, 6.17, 8.85], [8.4, 2.19, 9.01], [7.43, 4.14, 8.94], [7.36, 16.69, 9.03], [6.37, 6.11, 9.12], [3.9, 2.1, 9.37], [1.64, 1.95, 9.32], [6.57, 0.08, 9.38], [7.58, 7.15, 10.68], [6.37, 3.15, 10.73], [3.95, 5.44, 10.7], [8.42, 5.08, 10.83], [1.68, 5.51, 10.92], [7.56, 1.33, 10.9], [1.97, 3.37, 10.99], [9.68, 7.6, 11.07], [0.82, 0.75, 11.08], [4.25, 3.29, 11.13], [3.79, 8.36, 12.41], [7.19, 4.32, 12.49], [6.62, 6.5, 12.49], [3.66, 1.77, 12.64], [4.43, 6.27, 12.73], [1.48, 2.09, 12.73], [8.16, 2.41, 12.81], [2.25, 6.04, 12.96], [1.67, 8.22, 12.97], [5.08, 4.18, 13.05], [7.59, 0.91, 14.3], [2.12, 3.41, 14.37], [8.04, 4.95, 14.38], [0.97, 0.82, 14.46], [7.19, 7.04, 14.54], [4.24, 2.86, 14.54], [9.32, 7.46, 14.62], [4.94, 7.13, 14.69], [5.46, 1.05, 14.7], [1.28, 5.36, 14.78], [5.21, 4.09, 16.03], [1.28, 2.23, 16.11], [7.9, 2.05, 16.11], [2.51, 6.41, 16.26], [4.43, -0.0, 16.35], [7.39, 4.18, 16.35], [3.4, 1.95, 16.43], [6.88, 6.31, 16.58], [4.63, 6.13, 16.59], [9.57, 4.27, 16.67], [4.63, 3.0, 17.92], [9.32, 7.31, 17.99], [0.97, 1.23, 18.0], [5.46, 0.9, 18.08], [7.59, 1.32, 18.16], [1.67, 5.5, 18.16], [4.94, 7.54, 18.24], [6.74, 3.41, 18.31], [3.79, 4.95, 18.32], [7.19, 7.45, 18.4], [0.78, 4.19, 19.71], [4.21, 0.16, 19.71], [3.62, 2.34, 19.75], [6.64, 5.96, 19.92], [1.44, 2.07, 20.04], [4.44, 6.25, 19.94], [2.24, 6.57, 20.1], [8.11, 1.84, 20.28], [7.54, 4.05, 20.28], [5.05, 16.68, 20.35], [1.62, 5.07, 21.64], [5.07, 7.59, 21.56], [5.1, 0.8, 21.56], [3.87, 4.95, 21.63], [4.19, 2.83, 21.88], [7.24, 7.16, 21.95], [6.33, 3.34, 22.06], [1.92, 2.9, 22.06], [8.36, 5.28, 22.11], [7.24, 1.26, 22.24], [8.13, 8.52, 23.47], [4.18, 6.43, 23.14], [2.01, 6.17, 23.51], [8.41, 2.45, 23.75], [7.29, 4.34, 23.71], [1.57, 8.47, 23.72], [6.16, 6.16, 23.64], [3.89, 1.97, 23.84], [1.64, 1.77, 23.92], [6.42, 0.09, 23.86], [7.58, 13.3, 7.18], [11.14, 16.1, 7.11], [2.01, 9.11, 7.11], [9.72, 13.32, 7.19], [10.13, 11.17, 7.38], [4.2, 15.38, 7.4], [3.32, 11.52, 7.5], [7.86, 11.29, 7.45], [5.47, 13.69, 7.28], [4.1, 9.49, 7.56], [5.17, 16.63, 8.72], [10.15, 14.74, 8.69], [7.86, 14.53, 8.85], [5.45, 10.55, 9.01], [4.47, 12.5, 8.94], [10.31, 8.33, 9.03], [3.42, 14.47, 9.12], [9.82, 10.46, 9.37], [7.55, 10.31, 9.32], [3.61, 8.45, 9.38], [4.62, 15.51, 10.68], [3.41, 11.51, 10.73], [9.87, 13.8, 10.7], [5.47, 13.44, 10.83], [7.59, 13.87, 10.92], [4.61, 9.69, 10.9], [7.88, 11.73, 10.99], [6.72, 15.96, 11.07], [6.73, 9.11, 11.08], [10.16, 11.65, 11.13], [9.7, 16.72, 12.41], [4.24, 12.68, 12.49], [3.66, 14.86, 12.49], [9.57, 10.13, 12.64], [10.35, 14.63, 12.73], [7.39, 10.45, 12.73], [5.21, 10.77, 12.81], [8.16, 14.4, 12.96], [7.59, 16.58, 12.97], [10.99, 12.55, 13.05], [4.63, 9.27, 14.3], [8.04, 11.77, 14.37], [5.08, 13.31, 14.38], [6.88, 9.18, 14.46], [4.24, 15.4, 14.54], [10.15, 11.22, 14.54], [6.36, 15.82, 14.62], [10.85, 15.49, 14.69], [2.51, 9.41, 14.7], [7.19, 13.72, 14.78], [2.25, 12.45, 16.03], [7.19, 10.59, 16.11], [4.94, 10.41, 16.11], [8.42, 14.77, 16.26], [10.35, 8.36, 16.35], [4.43, 12.54, 16.35], [9.32, 10.31, 16.43], [3.93, 14.68, 16.58], [10.54, 14.49, 16.59], [6.62, 12.63, 16.67], [10.54, 11.36, 17.92], [6.36, 15.67, 17.99], [6.88, 9.59, 18.0], [2.51, 9.26, 18.08], [4.63, 9.68, 18.16], [7.59, 13.86, 18.16], [10.85, 15.9, 18.24], [3.79, 11.78, 18.31], [9.7, 13.31, 18.32], [4.24, 15.81, 18.4], [6.75, 12.51, 19.61], [10.18, 8.5, 19.77], [9.61, 10.69, 19.75], [3.65, 14.3, 19.9], [7.42, 10.43, 20.0], [10.34, 14.68, 19.98], [8.17, 14.98, 20.02], [5.23, 10.19, 20.2], [4.66, 12.39, 20.17], [8.07, 8.36, 20.34], [7.66, 13.44, 21.48], [10.97, 15.96, 21.76], [2.17, 9.1, 21.68], [9.89, 13.38, 21.66], [10.28, 11.26, 21.8], [4.16, 15.32, 21.89], [3.56, 11.61, 21.89], [7.99, 11.34, 21.95], [5.51, 13.58, 21.92], [4.32, 9.54, 22.1], [5.09, 16.59, 23.29], [10.04, 14.79, 23.4], [7.91, 14.6, 23.16], [5.69, 10.51, 23.53], [4.72, 12.47, 23.48], [7.27, 16.59, 23.28], [3.21, 13.99, 23.77], [10.01, 10.62, 23.81], [7.89, 10.6, 23.91], [3.75, 8.35, 23.87], [9.1, 7.25, 50.49], [5.88, 8.3, 50.14], [8.64, 10.38, 50.14], [5.6, 6.21, 49.08], [7.44, 4.11, 49.07], [1.61, 8.3, 48.0], [7.73, 6.21, 47.99], [7.26, 9.34, 47.42], [6.52, 5.16, 45.28], [8.48, 10.38, 44.7], [6.04, 8.31, 44.7], [8.18, 8.3, 43.67], [1.16, 6.2, 43.65], [7.89, 6.22, 42.62], [10.32, 8.29, 42.61], [4.67, 7.25, 42.04], [9.1, 7.25, 39.89], [5.89, 8.29, 39.32], [8.62, 10.4, 39.31], [5.6, 6.2, 38.28], [7.45, 4.11, 38.26], [1.6, 8.31, 37.23], [7.74, 6.2, 37.23], [7.26, 9.34, 36.65], [6.52, 5.16, 34.51], [8.48, 10.38, 33.93], [6.04, 8.31, 33.93], [8.18, 8.3, 32.89], [1.16, 6.2, 32.88], [7.89, 6.22, 31.84], [10.32, 8.29, 31.84], [4.67, 7.25, 31.26], [8.92, 7.33, 29.05], [5.87, 8.23, 28.64], [7.98, 10.24, 26.95], [5.6, 6.15, 27.49], [7.39, 4.09, 27.5], [1.69, 8.16, 26.49], [7.78, 6.06, 26.37], [5.86, 8.46, 25.34], [5.41, 11.43, 50.49], [11.05, 12.48, 50.14], [4.95, 14.56, 50.14], [1.9, 10.39, 49.08], [3.75, 8.29, 49.07], [6.78, 12.48, 48.0], [4.04, 10.39, 47.99], [3.57, 13.52, 47.42], [2.82, 9.34, 45.28], [4.78, 14.56, 44.7], [2.34, 12.49, 44.7], [4.49, 12.48, 43.67], [6.34, 10.38, 43.65], [4.19, 10.4, 42.62], [6.63, 12.47, 42.61], [9.84, 11.43, 42.04], [5.41, 11.43, 39.89], [11.06, 12.47, 39.32], [4.93, 14.58, 39.31], [1.9, 10.39, 38.28], [3.75, 8.29, 38.26], [6.78, 12.49, 37.23], [4.04, 10.38, 37.23], [3.56, 13.52, 36.65], [2.82, 9.34, 34.51], [4.78, 14.56, 33.93], [2.34, 12.49, 33.93], [4.49, 12.48, 32.89], [6.34, 10.38, 32.88], [4.19, 10.4, 31.84], [6.63, 12.47, 31.84], [9.84, 11.43, 31.26], [5.78, 11.42, 28.98], [10.02, 12.38, 28.37], [4.85, 14.55, 28.6], [10.3, 10.33, 27.2], [3.67, 8.31, 27.72], [6.28, 12.91, 25.68], [3.76, 10.52, 26.88], [3.13, 13.57, 26.32], [10.58, 15.61, 50.49], [7.35, 16.66, 50.14], [7.16, 2.02, 50.14], [7.07, 14.57, 49.08], [8.92, 12.47, 49.07], [3.09, 16.66, 48.0], [9.21, 14.57, 47.99], [5.79, 0.98, 47.42], [7.99, 13.52, 45.28], [7.0, 2.02, 44.7], [7.51, 16.67, 44.7], [9.66, 16.66, 43.67], [2.64, 14.57, 43.65], [9.36, 14.58, 42.62], [11.8, 16.65, 42.61], [6.15, 15.61, 42.04], [10.58, 15.61, 39.89], [7.37, 16.65, 39.32], [7.14, 2.04, 39.31], [7.08, 14.57, 38.28], [8.92, 12.48, 38.26], [3.08, 16.67, 37.23], [9.21, 14.56, 37.23], [5.78, 0.98, 36.65], [7.99, 13.52, 34.51], [7.0, 2.02, 33.93], [7.51, 16.67, 33.93], [9.66, 16.66, 32.89], [2.64, 14.57, 32.88], [9.36, 14.58, 31.84], [11.8, 16.65, 31.84], [6.15, 15.61, 31.26], [10.41, 15.66, 29.13], [7.3, 16.61, 28.49], [7.04, 2.05, 28.71], [6.84, 14.7, 27.17], [8.4, 12.5, 26.65], [0.07, 0.04, 26.46], [9.03, 14.72, 26.21], [5.9, 1.21, 26.0], [3.93, 3.07, 50.49], [9.57, 4.12, 50.14], [3.47, 6.2, 50.14], [0.42, 2.03, 49.08], [5.23, 16.65, 49.07], [5.3, 4.12, 48.0], [2.56, 2.03, 47.99], [2.09, 5.16, 47.42], [1.34, 0.98, 45.28], [3.31, 6.2, 44.7], [0.86, 4.13, 44.7], [3.01, 4.11, 43.67], [4.86, 2.02, 43.65], [2.71, 2.04, 42.62], [5.15, 4.11, 42.61], [8.37, 3.07, 42.04], [3.93, 3.07, 39.89], [9.59, 4.11, 39.32], [3.45, 6.22, 39.31], [0.42, 2.02, 38.28], [5.23, 16.66, 38.26], [5.3, 4.13, 37.23], [2.56, 2.02, 37.23], [2.09, 5.16, 36.65], [1.34, 0.98, 34.51], [3.31, 6.2, 33.93], [0.86, 4.13, 33.93], [3.01, 4.11, 32.89], [4.86, 2.02, 32.88], [2.71, 2.04, 31.84], [5.15, 4.11, 31.84], [8.37, 3.07, 31.26], [3.96, 3.05, 29.15], [9.49, 4.2, 28.63], [3.48, 6.11, 28.56], [9.2, 2.06, 27.66], [5.09, 16.7, 27.58], [5.3, 4.19, 26.25], [2.39, 2.1, 26.56], [1.99, 5.18, 26.01]], "relaxed_positions_A": [[1.67, 4.94, 7.18], [5.23, 7.74, 7.11], [4.97, 0.75, 7.11], [3.8, 4.96, 7.19], [4.21, 2.81, 7.38], [7.16, 7.02, 7.4], [6.28, 3.16, 7.5], [1.95, 2.93, 7.45], [8.43, 5.33, 7.28], [7.05, 1.13, 7.56], [8.13, 8.27, 8.72], [4.24, 6.38, 8.69], [1.95, 6.17, 8.85], [8.4, 2.19, 9.01], [7.43, 4.14, 8.94], [7.36, 16.69, 9.03], [6.37, 6.11, 9.12], [3.9, 2.1, 9.37], [1.64, 1.95, 9.32], [6.57, 0.08, 9.38], [7.58, 7.15, 10.68], [6.37, 3.15, 10.73], [3.95, 5.44, 10.7], [8.42, 5.08, 10.83], [1.68, 5.51, 10.92], [7.56, 1.33, 10.9], [1.97, 3.37, 10.99], [9.68, 7.6, 11.07], [0.82, 0.75, 11.08], [4.25, 3.29, 11.13], [3.79, 8.36, 12.41], [7.19, 4.32, 12.49], [6.62, 6.5, 12.49], [3.66, 1.77, 12.64], [4.43, 6.27, 12.73], [1.48, 2.09, 12.73], [8.16, 2.41, 12.81], [2.25, 6.04, 12.96], [1.67, 8.22, 12.97], [5.08, 4.18, 13.05], [7.59, 0.91, 14.3], [2.12, 3.41, 14.37], [8.04, 4.95, 14.38], [0.97, 0.82, 14.46], [7.19, 7.04, 14.54], [4.24, 2.86, 14.54], [9.32, 7.46, 14.62], [4.94, 7.13, 14.69], [5.46, 1.05, 14.7], [1.28, 5.36, 14.78], [5.21, 4.09, 16.03], [1.28, 2.23, 16.11], [7.9, 2.05, 16.11], [2.51, 6.41, 16.26], [4.43, 0.0, 16.35], [7.39, 4.18, 16.35], [3.4, 1.95, 16.43], [6.88, 6.31, 16.58], [4.63, 6.13, 16.59], [9.57, 4.27, 16.67], [4.63, 3.0, 17.92], [9.32, 7.31, 17.99], [0.97, 1.23, 18.0], [5.46, 0.9, 18.08], [7.59, 1.32, 18.16], [1.67, 5.5, 18.16], [4.94, 7.54, 18.24], [6.74, 3.41, 18.31], [3.79, 4.95, 18.32], [7.19, 7.45, 18.4], [0.79, 4.18, 19.69], [4.21, 0.15, 19.68], [3.61, 2.33, 19.72], [6.63, 5.96, 19.91], [1.45, 2.07, 20.0], [4.44, 6.25, 19.91], [2.24, 6.57, 20.06], [8.12, 1.86, 20.25], [7.56, 4.05, 20.24], [5.05, 16.69, 20.32], [1.64, 5.07, 21.58], [5.07, 7.59, 21.52], [5.1, 0.81, 21.52], [3.86, 4.95, 21.59], [4.19, 2.83, 21.82], [7.22, 7.13, 21.88], [6.33, 3.33, 21.99], [1.95, 2.91, 22.0], [8.37, 5.26, 22.04], [7.22, 1.26, 22.18], [8.14, 8.49, 23.37], [4.18, 6.43, 23.08], [2.01, 6.2, 23.43], [8.41, 2.45, 23.65], [7.29, 4.33, 23.6], [1.57, 8.46, 23.62], [6.17, 6.14, 23.55], [3.87, 1.98, 23.78], [1.67, 1.78, 23.83], [6.41, 0.11, 23.8], [7.58, 13.3, 7.18], [11.14, 16.1, 7.11], [2.01, 9.11, 7.11], [9.72, 13.32, 7.19], [10.13, 11.17, 7.38], [4.2, 15.38, 7.4], [3.32, 11.52, 7.5], [7.86, 11.29, 7.45], [5.47, 13.69, 7.28], [4.1, 9.49, 7.56], [5.17, 16.63, 8.72], [10.15, 14.74, 8.69], [7.86, 14.53, 8.85], [5.45, 10.55, 9.01], [4.47, 12.5, 8.94], [10.31, 8.33, 9.03], [3.42, 14.47, 9.12], [9.82, 10.46, 9.37], [7.55, 10.31, 9.32], [3.61, 8.45, 9.38], [4.62, 15.51, 10.68], [3.41, 11.51, 10.73], [9.87, 13.8, 10.7], [5.47, 13.44, 10.83], [7.59, 13.87, 10.92], [4.61, 9.69, 10.9], [7.88, 11.73, 10.99], [6.72, 15.96, 11.07], [6.73, 9.11, 11.08], [10.16, 11.65, 11.13], [9.7, 16.72, 12.41], [4.24, 12.68, 12.49], [3.66, 14.86, 12.49], [9.57, 10.13, 12.64], [10.35, 14.63, 12.73], [7.39, 10.45, 12.73], [5.21, 10.77, 12.81], [8.16, 14.4, 12.96], [7.59, 16.58, 12.97], [10.99, 12.55, 13.05], [4.63, 9.27, 14.3], [8.04, 11.77, 14.37], [5.08, 13.31, 14.38], [6.88, 9.18, 14.46], [4.24, 15.4, 14.54], [10.15, 11.22, 14.54], [6.36, 15.82, 14.62], [10.85, 15.49, 14.69], [2.51, 9.41, 14.7], [7.19, 13.72, 14.78], [2.25, 12.45, 16.03], [7.19, 10.59, 16.11], [4.94, 10.41, 16.11], [8.42, 14.77, 16.26], [10.35, 8.36, 16.35], [4.43, 12.54, 16.35], [9.32, 10.31, 16.43], [3.93, 14.68, 16.58], [10.54, 14.49, 16.59], [6.62, 12.63, 16.67], [10.54, 11.36, 17.92], [6.36, 15.67, 17.99], [6.88, 9.59, 18.0], [2.51, 9.26, 18.08], [4.63, 9.68, 18.16], [7.59, 13.86, 18.16], [10.85, 15.9, 18.24], [3.79, 11.78, 18.31], [9.7, 13.31, 18.32], [4.24, 15.81, 18.4], [6.76, 12.51, 19.6], [10.17, 8.5, 19.74], [9.6, 10.67, 19.72], [3.65, 14.31, 19.89], [7.42, 10.43, 19.96], [10.34, 14.67, 19.96], [8.17, 14.98, 19.99], [5.24, 10.22, 20.18], [4.66, 12.4, 20.15], [8.05, 8.36, 20.3], [7.66, 13.44, 21.45], [10.97, 15.96, 21.71], [2.17, 9.12, 21.63], [9.88, 13.38, 21.62], [10.26, 11.26, 21.75], [4.16, 15.33, 21.84], [3.54, 11.61, 21.85], [8.0, 11.34, 21.89], [5.5, 13.58, 21.89], [4.31, 9.55, 22.04], [5.09, 16.62, 23.21], [10.03, 14.81, 23.32], [7.92, 14.65, 23.08], [5.68, 10.53, 23.46], [4.68, 12.48, 23.41], [7.27, 16.61, 23.24], [3.21, 14.01, 23.69], [9.98, 10.58, 23.72], [7.88, 10.53, 23.79], [3.73, 8.37, 23.79], [9.11, 7.27, 50.43], [5.88, 8.32, 50.09], [8.65, 10.4, 50.08], [5.6, 6.22, 49.03], [7.45, 4.12, 49.02], [1.62, 8.31, 47.94], [7.74, 6.22, 47.94], [7.27, 9.35, 47.36], [6.52, 5.17, 45.23], [8.49, 10.39, 44.65], [6.04, 8.32, 44.65], [8.19, 8.31, 43.61], [1.17, 6.22, 43.6], [7.89, 6.23, 42.56], [10.33, 8.3, 42.56], [4.68, 7.26, 41.98], [9.11, 7.26, 39.84], [5.9, 8.3, 39.26], [8.63, 10.41, 39.26], [5.61, 6.22, 38.22], [7.45, 4.13, 38.21], [1.61, 8.32, 37.17], [7.74, 6.21, 37.17], [7.27, 9.35, 36.59], [6.52, 5.17, 34.45], [8.49, 10.39, 33.87], [6.04, 8.32, 33.87], [8.19, 8.31, 32.83], [1.17, 6.22, 32.82], [7.89, 6.23, 31.79], [10.33, 8.3, 31.78], [4.68, 7.26, 31.2], [8.92, 7.35, 28.97], [5.86, 8.26, 28.61], [7.98, 10.25, 26.83], [5.59, 6.2, 27.44], [7.36, 4.13, 27.47], [1.7, 8.19, 26.43], [7.76, 6.08, 26.33], [5.81, 8.49, 25.27], [5.42, 11.45, 50.43], [11.06, 12.5, 50.09], [4.95, 14.58, 50.08], [1.91, 10.4, 49.03], [3.76, 8.3, 49.02], [6.79, 12.49, 47.94], [4.05, 10.4, 47.94], [3.58, 13.53, 47.36], [2.83, 9.35, 45.23], [4.79, 14.57, 44.65], [2.35, 12.5, 44.65], [4.5, 12.49, 43.61], [6.34, 10.4, 43.6], [4.2, 10.41, 42.56], [6.64, 12.48, 42.56], [9.85, 11.44, 41.98], [5.42, 11.44, 39.84], [11.07, 12.48, 39.26], [4.94, 14.59, 39.26], [1.91, 10.4, 38.22], [3.76, 8.31, 38.21], [6.78, 12.5, 37.17], [4.05, 10.39, 37.17], [3.57, 13.53, 36.59], [2.83, 9.35, 34.45], [4.79, 14.57, 33.87], [2.35, 12.5, 33.87], [4.5, 12.49, 32.83], [6.34, 10.4, 32.82], [4.2, 10.41, 31.79], [6.64, 12.48, 31.78], [9.85, 11.44, 31.2], [5.86, 11.46, 28.87], [9.96, 12.4, 28.32], [4.86, 14.57, 28.54], [10.28, 10.35, 27.17], [3.64, 8.34, 27.71], [6.27, 12.94, 25.64], [3.73, 10.56, 26.91], [3.12, 13.59, 26.25], [10.59, 15.63, 50.43], [7.36, 16.68, 50.09], [7.17, 2.04, 50.08], [7.08, 14.58, 49.03], [8.93, 12.49, 49.02], [3.1, 16.67, 47.94], [9.22, 14.58, 47.94], [5.79, 0.99, 47.36], [8.0, 13.53, 45.23], [7.01, 2.03, 44.65], [7.52, 16.68, 44.65], [9.67, 16.67, 43.61], [2.65, 14.58, 43.6], [9.37, 14.59, 42.56], [11.81, 16.66, 42.56], [6.16, 15.62, 41.98], [10.59, 15.62, 39.84], [7.38, 16.66, 39.26], [7.15, 2.05, 39.26], [7.08, 14.58, 38.22], [8.93, 12.49, 38.21], [3.09, 16.68, 37.17], [9.22, 14.57, 37.17], [5.79, 0.99, 36.59], [8.0, 13.53, 34.45], [7.01, 2.03, 33.87], [7.52, 16.68, 33.87], [9.67, 16.67, 32.83], [2.65, 14.58, 32.82], [9.37, 14.59, 31.79], [11.81, 16.66, 31.78], [6.16, 15.62, 31.2], [10.4, 15.68, 29.05], [7.31, 16.61, 28.42], [7.03, 2.09, 28.67], [6.85, 14.7, 27.1], [8.42, 12.5, 26.54], [0.09, 0.05, 26.45], [9.03, 14.73, 26.13], [5.92, 1.26, 25.91], [3.94, 3.09, 50.43], [9.58, 4.14, 50.09], [3.48, 6.22, 50.08], [0.43, 2.04, 49.03], [5.24, 16.67, 49.02], [5.31, 4.13, 47.94], [2.57, 2.04, 47.94], [2.1, 5.17, 47.36], [1.35, 0.99, 45.23], [3.31, 6.21, 44.65], [0.87, 4.14, 44.65], [3.02, 4.13, 43.61], [4.87, 2.04, 43.6], [2.72, 2.05, 42.56], [5.16, 4.12, 42.56], [8.37, 3.08, 41.98], [3.94, 3.08, 39.84], [9.59, 4.12, 39.26], [3.46, 6.23, 39.26], [0.43, 2.04, 38.22], [5.24, 16.67, 38.21], [5.31, 4.14, 37.17], [2.57, 2.03, 37.17], [2.09, 5.17, 36.59], [1.35, 0.99, 34.45], [3.31, 6.21, 33.87], [0.87, 4.14, 33.87], [3.02, 4.13, 32.83], [4.87, 2.04, 32.82], [2.72, 2.05, 31.79], [5.16, 4.12, 31.78], [8.37, 3.08, 31.2], [3.97, 3.06, 29.07], [9.46, 4.22, 28.56], [3.48, 6.13, 28.51], [9.17, 2.08, 27.61], [5.11, 16.73, 27.53], [5.27, 4.24, 26.21], [2.35, 2.13, 26.51], [1.98, 5.19, 25.92]], "largest_force_eV_per_A": 0.01}, "notes_on_the_results": {"known_limit": "Where our DFT code holds a lanthanide's 4f shell in the core, it uses pslibrary's PAW files with an added f projector. That projector was set by agreement with VASP, so a repeat in VASP isn't wholly independent. ", "warnings": ["The joined cell has rearranged, moving an atom of S in BaPdS₂ by 1.8 Å, and another search could end elsewhere."]}, "run_times": ["structure search with the learned potential PET-MAD and D3 (360 atoms): 1,049 s on 16 vCPUs (AMD EPYC).", "r²SCAN+rVV10 potentials and edges of a bulk crystal in our DFT code (40 atoms): 13 s on 16 vCPUs (AMD EPYC).", "HSE06 band edges of a bulk crystal in our DFT code (40 atoms): 102 s on 60 vCPUs (AMD EPYC).", "r²SCAN+rVV10 potentials and edges of a bulk crystal in our DFT code (8 atoms): 9 s on 16 vCPUs (Intel Xeon).", "HSE06 band edges of a bulk crystal in our DFT code (8 atoms): 12 s on 16 vCPUs (AMD EPYC).", "r²SCAN+rVV10 relaxation of a slab in our DFT code, 4 runs (360 atoms): 5,011 to 6,975 s each on 60 vCPUs (AMD EPYC).", "r²SCAN+rVV10 single point of a slab in our DFT code, 2 runs (360 atoms): 2,945 to 3,453 s each on 60 vCPUs (AMD EPYC).", "r²SCAN+rVV10 relaxation of a slab in our DFT code, 2 runs (200 atoms): 1,439 to 1,683 s each on 16 vCPUs (AMD EPYC).", "r²SCAN+rVV10 single point of a slab in our DFT code, 2 runs (200 atoms): 767 to 962 s each on 16 vCPUs (AMD EPYC).", "r²SCAN+rVV10 relaxation of a slab in our DFT code (160 atoms): 732 s on 16 vCPUs (Intel Xeon).", "r²SCAN+rVV10 single point of a slab in our DFT code (160 atoms): 328 s on 16 vCPUs (Intel Xeon)."]}